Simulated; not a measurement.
{"material": "P6₃/mmc InSe(0001) on R-3m RbErO₂(0001)", "family": "junctions of semiconductors and insulators", "design": {"substrate": "RbErO2", "film": "InSe", "fit": 1}, "method": "One abrupt interface between two stoichiometric slabs in vacuum, at 0 K, with the film strained to the substrate. Indices are on the axes of each space group's standard setting. Each crystal was relaxed beforehand in r²SCAN+rVV10 in VASP. The learned potential PET-MAD ranked its faces and endings, and with D3 chose the arrangement, and but for magnetic metals and some other magnets set the film's thinning and inner displacements and each slab's far face, which DFT holds as they are. r²SCAN+rVV10 in our DFT code (PAW, 480 eV, dipole correction) relaxed up to 6 Å on each side of the interface, and the same atoms of each slab alone, for up to three pairs of endings. The values are those of the pair with the highest work of separation less the cost of its two cuts, which is the potential's less what the bare slabs gain in DFT. Band edges are those of the unstrained bulk crystals in HSE06, plus any spin–orbit shift from r²SCAN in VASP, lined up by the atoms' potentials in each slab's middle, and followed to the interface along any field there.", "check_against_measurements": {"summary": "The valence offsets were compared with published measurements on 103 pairs, whatever face was measured, and the conduction offsets on 40, many of them derived from measured gaps. They were 0.91 and 0.93 eV off (root mean square). Half of the valence offsets were within 0.38 eV, but 19 missed by over 1 eV, and the worst by 3.9 eV. Sorted afterwards, those with a face that is said to be made neutral by a partly filled plane, or with a warning of a field, did no better than predicting no change, and those with a gap of over 6 eV were about 1.2 eV off. The work and the dipole are unchecked. About a fifth of the library was added after this comparison: most of its magnets, ordered alloys and semimetals, every crystal of over 24 atoms, and those with Pr, Nd or a noble gas.", "properties": {"valence offset": {"bar": "missed, with a mean error in a change of 0.92 eV, against a bar of 0.35 and 1.76 for predicting no change", "least_change_taken_as_resolved": "0.95 eV"}, "conduction offset": {"bar": "missed, with a mean error in a change of 0.70 eV, against a bar of 0.35 and 1.42 for predicting no change", "least_change_taken_as_resolved": "0.95 eV"}}}, "known_limit": "Where our DFT code holds a lanthanide's 4f shell in the core, it uses pslibrary's PAW files with an added f projector. That projector was set by agreement with VASP, so a repeat in VASP isn't wholly independent.", "warnings": ["The 4f electrons of Er are held in the core, as for a trivalent atom, by pslibrary's PAW files with an added f projector that was set by agreement with VASP.", "Nothing tests how far the two crystals would react in time, or whether this interface could be grown. Other faces, endings or oxygen contents can give very different values."], "caution": "Some of these results are doubtful; see the notes after them.", "substrate": {"formula": "RbErO2", "space_group": "R-3m", "lattice_lengths_A": [3.425, 3.425, 19.4], "face": "(0001)", "cells_in_the_ending": 2, "outer_planes_before_relaxing": "Rb, O₂ at 2.1 Å", "on_the_relaxed_bare_face": "each element's outermost atom lies at a depth of 0.0 Å for Rb, 1.8 Å for O and 2.9 Å for Er", "hse06_gap_eV": 5.09, "r2scan_rvv10_gap_without_spin_orbit_coupling_eV": 4.09, "spin_orbit_coupling_included": true, "bare_ionisation_energy_eV": 2.19, "bare_electron_affinity_eV": -2.9}, "film": {"formula": "InSe", "space_group": "P6_3/mmc", "lattice_lengths_A": [4.026, 4.026, 16.911], "face": "(0001)", "cells_in_the_ending": 1, "outer_planes_before_relaxing": "Se, In at 1.3 Å", "on_the_relaxed_bare_face": "each element's outermost atom lies at a depth of 0.0 Å for Se and 1.3 Å for In", "note": "The lattice lengths are the unstrained crystal's, and the bare levels the strained film's.", "hse06_gap_eV": 1.12, "r2scan_rvv10_gap_without_spin_orbit_coupling_eV": 0.81, "spin_orbit_coupling_included": true, "bare_ionisation_energy_eV": 5.66, "bare_electron_affinity_eV": 4.54}, "fit": "3 cells of InSe(0001) on 4 of RbErO₂(0001), with [01-10] along [1-210], in 40.6 Å² and 84 atoms; the film is strained by −1.8% and −1.8% in the plane and +1.2% along its normal", "values": {"valence_offset_eV": -0.83, "conduction_offset_eV": -4.8, "work_of_separation_J_per_m2": 0.29, "shortest_distance_across_A": 3.63, "interface_dipole_eV": 2.64, "alignment": "staggered (type II), with the lower conduction edge in InSe and the higher valence edge in RbErO₂"}, "standard_errors": {"valence_offset_eV": 0.2, "conduction_offset_eV": 0.2, "interface_dipole_eV": 0.2}, "definitions": {"valence_offset_eV": "The film's valence edge less the substrate's.", "conduction_offset_eV": "The film's conduction edge less the substrate's.", "work_of_separation_J_per_m2": "The energy to part the interface into two relaxed slabs, with the film still strained.", "shortest_distance_across_A": "The shortest distance between an atom of the substrate and one of the film.", "interface_dipole_eV": "How far joining raises the film's levels against the substrate's, from where a common vacuum level puts them.", "standard_errors": "Rough allowances for tied endings, a field in a slab, charge in r²SCAN's bands or a semimetal's gap on the k-mesh. They aren't statistical, and leave out the method's own error."}, "search": ["the learned potential PET-MAD, with D3's dispersion, relaxed 32 placings, and has a work of separation of 0.53 J/m² for this one", "RbErO₂(0001) is made neutral by a partly filled outer plane, and ends, before relaxing and in 2 cells of its face, in Rb, O₂ at 2.1 Å", "InSe ends, before relaxing and in one cell of its face, in Se, In at 1.3 Å", "the potential has no spin, and was given Y in place of Er"], "other_endings": [], "bonding": "shortest distance across 3.63 Å (Se–Rb, the film's atom first); contacts within 1.17 times their covalent radii and 0.7 Å of both atoms' shortest: Se–Rb 4.9 per nm² at 3.63–3.64 Å", "structure": {"cell_A": [[-6.85, 0.0, 0.0], [3.425, -5.932, 0.0], [0.0, 0.0, 60.48]], "symbols": "Rb O O Er Er O O Rb Rb O O Er Er O O Rb Rb O O Er Er O O Rb Rb O O Er Er O O Rb Rb O O Er Er O O Rb Rb O O Er Er O O Rb Se In In Se Se In In Se Se In In Se Se In In Se Se In In Se Se In In Se Se In In Se Se In In Se Se In In Se", "substrate_atoms": 48, "positions_from_the_learned_potential_A": [[-1.84, -3.04, 7.89], [-3.38, -3.93, 9.84], [-0.07, -3.99, 9.73], [0.01, -1.97, 10.84], [-1.73, -4.95, 10.99], [-1.69, -2.95, 12.12], [-0.04, -0.02, 12.07], [0.0, -3.95, 14.17], [-3.42, -3.95, 14.17], [-1.71, -4.94, 16.27], [-0.0, -1.98, 16.27], [-3.42, -5.93, 17.4], [-1.71, -2.97, 17.4], [0.0, -3.95, 18.54], [-3.42, -3.95, 18.54], [0.0, -1.98, 20.64], [-1.71, -4.94, 20.64], [-1.73, -2.98, 22.62], [-5.1, -2.94, 22.67], [-3.43, -3.96, 23.95], [0.01, -3.95, 23.79], [-0.04, -2.0, 24.91], [-1.65, -4.9, 25.01], [-1.58, -2.87, 26.94], [-3.55, -0.08, 7.89], [-5.1, -0.96, 9.84], [-1.78, -1.02, 9.73], [1.72, -4.94, 10.84], [-3.44, -1.98, 10.99], [0.02, -5.92, 12.12], [1.67, -2.98, 12.07], [-1.71, -0.99, 14.17], [-5.14, -0.99, 14.17], [-3.42, -1.98, 16.27], [1.71, -4.94, 16.27], [-5.14, -2.97, 17.4], [0.0, -5.93, 17.4], [-1.71, -0.99, 18.54], [-5.14, -0.99, 18.54], [1.71, -4.94, 20.64], [-3.42, -1.98, 20.64], [-3.45, -0.01, 22.62], [-3.39, -5.91, 22.67], [-5.15, -0.99, 23.95], [-1.7, -0.98, 23.79], [1.67, -4.97, 24.91], [-3.36, -1.94, 25.02], [0.15, -5.86, 26.94], [-4.09, -2.36, 52.59], [-2.95, -4.34, 51.28], [-2.95, -4.34, 48.5], [-4.09, -2.36, 47.19], [-2.95, -4.34, 44.03], [-4.09, -2.36, 42.73], [-4.09, -2.36, 39.94], [-2.95, -4.34, 38.63], [-4.1, -2.36, 35.48], [-2.96, -4.34, 34.19], [-3.01, -4.35, 31.38], [-4.09, -2.37, 29.98], [-0.67, -4.34, 52.59], [-2.95, -0.38, 51.28], [-2.95, -0.38, 48.5], [-0.67, -4.34, 47.19], [-2.95, -0.38, 44.03], [-0.67, -4.34, 42.73], [-0.67, -4.34, 39.94], [-2.95, -0.38, 38.63], [-0.67, -4.34, 35.48], [-2.95, -0.39, 34.2], [-2.96, -0.45, 31.41], [-0.68, -4.36, 30.12], [-0.67, -0.39, 52.59], [0.47, -2.36, 51.28], [0.47, -2.36, 48.5], [-0.67, -0.38, 47.19], [0.47, -2.36, 44.03], [-0.67, -0.38, 42.73], [-0.67, -0.38, 39.94], [0.47, -2.36, 38.63], [-0.67, -0.39, 35.48], [0.48, -2.36, 34.19], [0.5, -2.35, 31.39], [-0.7, -0.41, 30.03]], "relaxed_positions_A": [[-1.84, -3.04, 7.89], [-3.38, -3.93, 9.84], [-0.07, -3.99, 9.73], [0.01, -1.97, 10.84], [-1.73, -4.95, 10.99], [-1.69, -2.95, 12.12], [-0.04, -0.02, 12.07], [0.0, -3.95, 14.17], [-3.42, -3.95, 14.17], [-1.71, -4.94, 16.27], [0.0, -1.98, 16.27], [-3.42, -5.93, 17.4], [-1.71, -2.97, 17.4], [0.0, -3.95, 18.54], [-3.42, -3.95, 18.54], [0.0, -1.98, 20.64], [-1.71, -4.94, 20.64], [-1.73, -2.98, 22.7], [-5.1, -2.95, 22.75], [-3.43, -3.96, 23.94], [0.01, -3.95, 23.81], [-0.04, -2.0, 24.91], [-1.65, -4.91, 25.01], [-1.6, -2.89, 26.88], [-3.55, -0.08, 7.89], [-5.1, -0.96, 9.84], [-1.78, -1.02, 9.73], [1.72, -4.94, 10.84], [-3.44, -1.98, 10.99], [0.02, -5.92, 12.12], [1.67, -2.98, 12.07], [-1.71, -0.99, 14.17], [-5.14, -0.99, 14.17], [-3.42, -1.98, 16.27], [1.71, -4.94, 16.27], [-5.14, -2.97, 17.4], [0.0, -5.93, 17.4], [-1.71, -0.99, 18.54], [-5.14, -0.99, 18.54], [1.71, -4.94, 20.64], [-3.42, -1.98, 20.64], [-3.45, -0.01, 22.7], [-3.39, -5.91, 22.75], [-5.15, -0.99, 23.94], [-1.7, -0.98, 23.8], [1.67, -4.97, 24.91], [-3.36, -1.94, 25.01], [0.13, -5.87, 26.87], [-4.11, -2.38, 52.54], [-2.96, -4.35, 51.23], [-2.96, -4.35, 48.45], [-4.1, -2.37, 47.14], [-2.96, -4.35, 43.98], [-4.11, -2.37, 42.68], [-4.1, -2.37, 39.89], [-2.96, -4.35, 38.58], [-4.11, -2.38, 35.42], [-2.97, -4.36, 34.13], [-3.0, -4.36, 31.34], [-4.1, -2.37, 29.98], [-0.68, -4.35, 52.54], [-2.96, -0.4, 51.23], [-2.96, -0.4, 48.45], [-0.68, -4.35, 47.14], [-2.96, -0.4, 43.98], [-0.68, -4.35, 42.68], [-0.68, -4.35, 39.89], [-2.96, -0.4, 38.58], [-0.68, -4.35, 35.42], [-2.96, -0.4, 34.14], [-2.95, -0.43, 31.36], [-0.68, -4.36, 30.08], [-0.68, -0.4, 52.54], [0.46, -2.38, 51.23], [0.46, -2.37, 48.45], [-0.68, -0.4, 47.14], [0.46, -2.37, 43.98], [-0.68, -0.4, 42.68], [-0.68, -0.4, 39.89], [0.46, -2.37, 38.58], [-0.68, -0.4, 35.42], [0.46, -2.37, 34.13], [0.48, -2.35, 31.34], [-0.69, -0.4, 29.99]], "largest_force_eV_per_A": 0.02}, "notes_on_the_results": {"warnings": ["Alone, the slab of RbErO₂ has states deep in its gap, as a face that isn't fully reconstructed does. Its bare levels, the dipole and the work may therefore be far from a real surface's, and so may the line-up where the crystals hardly bond.", "The slab of InSe carries a field, by which its levels are put 0.14 eV lower at the interface than in its middle. The values are less sure for that.", "In r²SCAN's narrower gaps the two crystals' bands overlap, so charge that passes between them may make the offsets too small."]}, "run_times": ["structure search with the learned potential PET-MAD and D3 (84 atoms): 109 s on 16 vCPUs (Intel Xeon).", "r²SCAN+rVV10 potentials and edges of a bulk crystal in our DFT code, 2 runs (4 to 8 atoms): 5 to 8 s each on 16 vCPUs (AMD EPYC, Intel Xeon).", "HSE06 band edges of a bulk crystal in our DFT code (4 atoms): 30 s on 16 vCPUs (Intel Xeon).", "HSE06 band edges of a bulk crystal in our DFT code (8 atoms): 14 s on 16 vCPUs (Intel Xeon).", "r²SCAN+rVV10 relaxation of a slab in our DFT code, 3 runs (36 to 84 atoms): 45 to 1,056 s each on 16 vCPUs (AMD EPYC, Intel Xeon).", "r²SCAN+rVV10 single point of a slab in our DFT code, 3 runs (36 to 84 atoms): 26 to 253 s each on 16 vCPUs (AMD EPYC)."]}